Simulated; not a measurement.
{"material": "I4/m Nb₅Te₄(110) on Fm-3m LaN(100)", "family": "metals on semiconductors and insulators", "design": {"substrate": "LaN", "film": "Nb5Te4", "fit": 1}, "method": "One abrupt interface between two stoichiometric slabs in vacuum, at 0 K, with the film strained to the substrate. Indices are on the axes of each space group's standard setting. Each crystal was relaxed beforehand in r²SCAN+rVV10 in VASP. The learned potential PET-MAD ranked its faces and endings, and with D3 chose the arrangement, and but for magnetic metals and some other magnets set the film's thinning and inner displacements and each slab's far face, which DFT holds as they are. r²SCAN+rVV10 in our DFT code (PAW, 480 eV, dipole correction) relaxed up to 6 Å on each side of the interface, and the same atoms of each slab alone, for up to three pairs of endings. The values are those of the pair with the highest work of separation less the cost of its two cuts, which is the potential's less what the bare slabs gain in DFT. Band edges are those of the unstrained bulk crystals in HSE06, plus any spin–orbit shift from r²SCAN in VASP, lined up by the atoms' potentials in each slab's middle, and followed to the interface along any field there.", "check_against_measurements": {"summary": "The barriers were compared with published measurements on 249 pairs, whatever face was measured and with a pair's two barriers related by its measured gap, and were 0.45 eV off for electrons and 0.53 for holes (root mean square), with the largest misses on wide gaps. Their differences between two substrates under one metal beat predicting none, though for electrons only narrowly without the gaps of over 5 eV, but those between two metals on one substrate didn't: they were 0.44 eV off against 0.38, though 70% of those measured at 0.2 eV or more had the right sign. The works were compared with those of 62 pairs, mostly from liquid drops on ceramics or glass and then raised by 28% (the median by which the solid metals' calculated surface energies exceed their liquids' measured surface tensions), and were 0.76 J/m² too high on average, most of all on nitrides, SiC and diamond, and their differences were worse than predicting none (1.04 against 0.54 J/m²). The dipole is unchecked. Where two metals' barriers were calculated to differ by 0.65 eV or more, the measured difference was typically a third of that, so a ranking of metals is the calculation's, and may not hold in real contacts. The 25 electron barriers that were calculated at 0.6 eV or less, with 1.5 eV or more for holes, were 0.5 eV too low on average. About a fifth of the library was added after this comparison: most of its magnets, ordered alloys and semimetals, every crystal of over 24 atoms, and those with Pr, Nd or a noble gas. Eleven electron barriers with those metals, seven of them Cr's, were then 0.77 eV off, or 0.43 without Cr on BN, which was 2.2 eV too low. Three more were stopped unfinished.", "properties": {"electron barrier": {"bar": "missed, with an error in a change of substrate of 0.63 eV, against a bar of 0.40 and 1.31 for predicting no change", "least_change_taken_as_resolved": "0.65 eV"}, "hole barrier": {"bar": "missed, with an error in a change of substrate of 0.80 eV, against a bar of 0.40 and 1.71 for predicting no change", "least_change_taken_as_resolved": "0.8 eV"}}, "failed": {"a barrier's change between two metals on one substrate": "an error of 0.44 eV, against a bar of 0.40 and 0.38 for predicting no change", "work of separation": "an error in a change of 1.04 J/m², against a bar of 0.45 and 0.54 for predicting no change"}}, "known_limit": "Against measurements of liquid metals on crystals with a gap, this method's works of separation did worse than predicting no change. They are those of ideal, clean faces, and can be many times the measured ones, above all on diamond, SiC and nitrides. Our DFT code often warns that a k-mesh, which is shifted off Γ, lacks the crystal's symmetry. For 107 bulk crystals with that warning, the HSE06 gaps were within 0.1 eV of VASP's. Its effect on the slabs is untested.", "warnings": ["Nothing tests how far the two crystals would react in time, or whether this interface could be grown. Other faces, endings or oxygen contents can give very different values."], "caution": "Some of these results are doubtful; see the notes after them.", "substrate": {"formula": "LaN", "space_group": "Fm-3m", "lattice_lengths_A": [5.29, 5.29, 5.29], "face": "(100)", "cells_in_the_ending": 1, "outer_planes_before_relaxing": "LaN, LaN at 2.6 Å", "on_the_relaxed_bare_face": "each element's outermost atom lies at a depth of 0.0 Å for La and 0.2 Å for N", "hse06_gap_eV": 0.64, "r2scan_rvv10_gap_without_spin_orbit_coupling_eV": 0.13, "spin_orbit_coupling_included": true, "bare_ionisation_energy_eV": 3.44, "bare_electron_affinity_eV": 2.8}, "film": {"formula": "Nb5Te4", "space_group": "I4/m", "lattice_lengths_A": [10.336, 10.336, 3.685], "face": "(110)", "cells_in_the_ending": 1, "outer_planes_before_relaxing": "NbTe, Te at 0.9 Å, Nb at 2.0 Å, Nb at 2.5 Å", "on_the_relaxed_bare_face": "each element's outermost atom lies at a depth of 0.0 Å for Te and 0.8 Å for Nb", "note": "The lattice lengths are the unstrained crystal's, and the bare levels the strained film's.", "bare_work_function_eV": 3.91}, "fit": "2 cells of Nb₅Te₄(110) on 4 of LaN(100), with [001] along [011], in 56.0 Å² and 108 atoms; the film is strained by +2.4% and +1.5% in the plane and −0.7% along its normal", "values": {"electron_barrier_eV": -0.57, "hole_barrier_eV": 1.21, "work_of_separation_J_per_m2": 0.93, "shortest_distance_across_A": 1.89, "interface_dipole_eV": 1.68}, "standard_errors": {"electron_barrier_eV": 0.57, "hole_barrier_eV": 0.57, "interface_dipole_eV": 0.57}, "definitions": {"electron_barrier_eV": "The substrate's conduction edge less the Fermi level.", "hole_barrier_eV": "The Fermi level less the substrate's valence edge.", "work_of_separation_J_per_m2": "The energy to part the interface into two relaxed slabs, with the film still strained.", "shortest_distance_across_A": "The shortest distance between an atom of the substrate and one of the film.", "interface_dipole_eV": "How far joining raises the film's levels against the substrate's, from where a common vacuum level puts them.", "standard_errors": "Rough allowances for tied endings, a field in a slab, charge in r²SCAN's bands or a semimetal's gap on the k-mesh. They aren't statistical, and leave out the method's own error."}, "search": ["the learned potential PET-MAD, with D3's dispersion, relaxed 32 placings, and has a work of separation of 1.12 J/m² for this one", "LaN ends, before relaxing and in one cell of its face, in LaN, LaN at 2.6 Å", "Nb₅Te₄ ends, before relaxing and in one cell of its face, in NbTe, Te at 0.9 Å, Nb at 2.0 Å, Nb at 2.5 Å"], "other_endings": [], "bonding": "shortest distance across 1.89 Å (Nb–N, the film's atom first); contacts within 1.17 times their covalent radii and 0.7 Å of both atoms' shortest: Nb–N 1.8 per nm² at 1.89 Å, Te–La 10.7 per nm² at 3.11–3.95 Å, Nb–La 3.6 per nm² at 3.87–4.08 Å", "structure": {"cell_A": [[3.741, 0.0, 0.0], [0.0, 14.962, 0.0], [0.0, 0.0, 50.4]], "symbols": "La N La N La N La N La N La N La N La N La N La N La N La N La N La N La N La N La N La N La N La N La N La N La N La N La N La N La N La N La N La N La N La N La N La N La N La N Te Nb Te Nb Nb Nb Te Nb Te Te Nb Te Nb Nb Nb Te Nb Te Te Nb Te Nb Nb Nb Te Nb Te Te Nb Te Nb Nb Nb Te Nb Te", "substrate_atoms": 72, "positions_from_the_learned_potential_A": [[0.0, 0.0, 7.28], [1.86, 1.86, 7.37], [1.87, 1.87, 9.81], [3.74, 0.0, 9.73], [0.0, 0.0, 12.4], [1.87, 1.87, 12.4], [1.87, 1.87, 15.05], [0.0, 0.0, 15.05], [0.0, 0.0, 17.69], [1.87, 1.87, 17.69], [1.87, 1.87, 20.34], [0.0, -0.0, 20.34], [0.0, 0.0, 22.98], [1.87, 1.87, 22.98], [1.88, 1.85, 25.58], [0.01, 14.95, 25.68], [0.06, 14.94, 28.21], [1.8, 1.87, 28.0], [0.0, 3.74, 7.28], [1.86, 5.6, 7.37], [1.87, 5.61, 9.81], [3.74, 3.74, 9.73], [0.0, 3.74, 12.4], [1.87, 5.61, 12.4], [1.87, 5.61, 15.05], [-0.0, 3.74, 15.05], [-0.0, 3.74, 17.69], [1.87, 5.61, 17.69], [1.87, 5.61, 20.34], [0.0, 3.74, 20.34], [-0.0, 3.74, 22.98], [1.87, 5.61, 22.98], [1.88, 5.59, 25.59], [0.01, 3.76, 25.67], [0.04, 3.64, 28.15], [1.83, 5.78, 27.99], [0.0, 7.48, 7.28], [1.86, 9.34, 7.37], [1.87, 9.35, 9.81], [3.74, 7.48, 9.73], [0.0, 7.48, 12.4], [1.87, 9.35, 12.4], [1.87, 9.35, 15.05], [-0.0, 7.48, 15.05], [-0.0, 7.48, 17.69], [1.87, 9.35, 17.69], [1.87, 9.35, 20.34], [0.0, 7.48, 20.34], [-0.0, 7.48, 22.98], [1.87, 9.35, 22.98], [1.87, 9.32, 25.5], [3.73, 7.58, 25.72], [3.72, 7.32, 28.24], [1.9, 9.44, 28.84], [0.0, 11.22, 7.28], [1.86, 13.08, 7.37], [1.87, 13.09, 9.81], [3.74, 11.22, 9.73], [0.0, 11.22, 12.4], [1.87, 13.09, 12.4], [1.87, 13.09, 15.05], [-0.0, 11.22, 15.05], [-0.0, 11.22, 17.69], [1.87, 13.09, 17.69], [1.87, 13.09, 20.34], [0.0, 11.22, 20.34], [-0.0, 11.22, 22.98], [1.87, 13.09, 22.98], [1.88, 13.15, 25.52], [3.74, 11.15, 25.58], [3.74, 11.34, 28.0], [1.85, 13.03, 27.94], [1.93, 8.78, 43.12], [1.93, 3.36, 42.41], [0.06, 5.49, 42.34], [0.06, 8.01, 41.06], [1.93, 10.25, 40.5], [1.93, 5.07, 40.15], [1.93, 7.68, 38.94], [0.06, 9.8, 38.43], [0.06, 4.47, 38.06], [0.06, 8.56, 35.92], [0.06, 3.24, 35.55], [1.93, 5.38, 35.08], [1.93, 7.93, 33.89], [0.05, 10.14, 33.4], [0.06, 5.08, 32.96], [0.05, 7.65, 31.67], [1.91, 9.63, 30.72], [1.93, 4.27, 30.97], [0.06, 1.29, 43.12], [0.06, 10.84, 42.41], [1.93, 12.97, 42.34], [1.93, 0.53, 41.06], [0.06, 2.77, 40.5], [0.06, 12.55, 40.15], [0.06, 0.2, 38.94], [1.93, 2.32, 38.43], [1.93, 11.95, 38.06], [1.93, 1.08, 35.92], [1.93, 10.72, 35.55], [0.06, 12.86, 35.11], [0.06, 0.54, 33.81], [1.93, 2.8, 33.51], [1.92, 12.33, 33.08], [1.94, 14.93, 31.58], [0.07, 2.11, 31.61], [0.05, 11.83, 31.03]], "relaxed_positions_A": [[0.0, 0.0, 7.28], [1.86, 1.86, 7.37], [1.87, 1.87, 9.81], [3.74, 0.0, 9.73], [0.0, 0.0, 12.4], [1.87, 1.87, 12.4], [1.87, 1.87, 15.05], [0.0, 0.0, 15.05], [0.0, 0.0, 17.69], [1.87, 1.87, 17.69], [1.87, 1.87, 20.34], [0.0, 0.0, 20.34], [0.0, 0.0, 22.98], [1.87, 1.87, 22.98], [1.92, 1.86, 25.67], [0.04, 14.93, 25.77], [0.16, 14.93, 28.32], [1.74, 1.85, 28.07], [0.0, 3.74, 7.28], [1.86, 5.6, 7.37], [1.87, 5.61, 9.81], [3.74, 3.74, 9.73], [0.0, 3.74, 12.4], [1.87, 5.61, 12.4], [1.87, 5.61, 15.05], [0.0, 3.74, 15.05], [0.0, 3.74, 17.69], [1.87, 5.61, 17.69], [1.87, 5.61, 20.34], [0.0, 3.74, 20.34], [0.0, 3.74, 22.98], [1.87, 5.61, 22.98], [1.87, 5.59, 25.69], [0.02, 3.75, 25.81], [0.09, 3.66, 28.29], [1.78, 5.78, 28.06], [0.0, 7.48, 7.28], [1.86, 9.34, 7.37], [1.87, 9.35, 9.81], [3.74, 7.48, 9.73], [0.0, 7.48, 12.4], [1.87, 9.35, 12.4], [1.87, 9.35, 15.05], [0.0, 7.48, 15.05], [0.0, 7.48, 17.69], [1.87, 9.35, 17.69], [1.87, 9.35, 20.34], [0.0, 7.48, 20.34], [0.0, 7.48, 22.98], [1.87, 9.35, 22.98], [1.86, 9.33, 25.55], [3.71, 7.58, 25.85], [3.69, 7.31, 28.37], [1.86, 9.43, 29.02], [0.0, 11.22, 7.28], [1.86, 13.08, 7.37], [1.87, 13.09, 9.81], [3.74, 11.22, 9.73], [0.0, 11.22, 12.4], [1.87, 13.09, 12.4], [1.87, 13.09, 15.05], [0.0, 11.22, 15.05], [0.0, 11.22, 17.69], [1.87, 13.09, 17.69], [1.87, 13.09, 20.34], [0.0, 11.22, 20.34], [0.0, 11.22, 22.98], [1.87, 13.09, 22.98], [1.91, 13.16, 25.59], [3.71, 11.11, 25.7], [3.73, 11.34, 28.13], [1.79, 13.0, 27.99], [1.92, 8.85, 43.34], [1.92, 3.44, 42.62], [0.05, 5.57, 42.56], [0.05, 8.09, 41.28], [1.92, 10.33, 40.72], [1.92, 5.15, 40.37], [1.92, 7.76, 39.16], [0.05, 9.87, 38.64], [0.05, 4.55, 38.28], [0.05, 8.64, 36.14], [0.05, 3.32, 35.77], [1.92, 5.43, 35.25], [1.92, 7.93, 34.12], [0.04, 10.14, 33.6], [0.05, 5.09, 33.13], [0.03, 7.67, 31.91], [1.89, 9.62, 30.9], [1.93, 4.24, 31.15], [0.05, 1.37, 43.34], [0.05, 10.92, 42.62], [1.92, 13.05, 42.56], [1.92, 0.61, 41.28], [0.05, 2.84, 40.72], [0.05, 12.63, 40.37], [0.05, 0.27, 39.16], [1.92, 2.39, 38.64], [1.92, 12.03, 38.28], [1.92, 1.15, 36.14], [1.92, 10.8, 35.77], [0.04, 12.94, 35.3], [0.05, 0.63, 33.98], [1.93, 2.86, 33.71], [1.91, 12.25, 33.28], [1.93, 14.9, 31.74], [0.06, 2.05, 31.82], [0.03, 11.77, 31.2]], "largest_force_eV_per_A": 0.063}, "notes_on_the_results": {"warnings": ["The Fermi level has reached r²SCAN's own conduction band, whose carriers hold it back, so the barriers are less sure. The edges are read just behind the relaxed atoms.", "A negative barrier's size isn't reliable, since the edges were corrected after the charge had settled, and the k-mesh misses the band's extremum. It means that there is little or no barrier, and that the other is about the gap."]}, "run_times": ["structure search with the learned potential PET-MAD and D3 (108 atoms): 105 s on 16 vCPUs (Intel Xeon).", "r²SCAN+rVV10 potentials and edges of a bulk crystal in our DFT code (2 atoms): 3 s on 16 vCPUs (AMD EPYC).", "HSE06 band edges of a bulk crystal in our DFT code (2 atoms): 4 s on 16 vCPUs (AMD EPYC).", "r²SCAN+rVV10 relaxation of a slab in our DFT code, 3 runs (36 to 108 atoms): 63 to 817 s each on 16 vCPUs (AMD EPYC, Intel Xeon).", "r²SCAN+rVV10 single point of a slab in our DFT code, 3 runs (36 to 108 atoms): 24 to 355 s each on 16 vCPUs (AMD EPYC)."]}